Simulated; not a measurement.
{"formula": "La3Bi5O12", "space_group": "I-43m", "property": "Bader charges", "method": {"name": "r²SCAN, with Bader's analysis of the density", "program": "our DFT code", "known_error": "In our tests on over 100 crystals, our DFT code's and VASP's mean charges of an element differed by 0.01 e in the median, and by about 0.3 e at most, in perchlorates, where our DFT code's match a calculation with all the electrons."}, "notes": ["Sites are numbered by element in the order of the structure's list, and are given only where an element's atoms differ by 0.05 e or more.", "A Bader charge is not an oxidation state: in a salt it's usually smaller, and in an alloy it also counts how the atoms share the space.", "Our own script averages the atoms' charges, and gives any maximum of the density on a bond between two like atoms of a non-metal or metalloid to those atoms.", "The values leave out spin–orbit coupling.", "The remaining notes are on the crystal's structure and ground state.", "With spin–orbit coupling a gap in r²SCAN is usually too narrow, so it needn't be nearer the real one than the gap without."], "caution": "The crystal's structure or ground state is in some doubt; see the notes after the results.", "structure": {"cell": {"a": 11.355}, "sites": [["La", "12d", 0.25, 0.5, 0], ["Bi", "8c", 0.2446, 0.2446, 0.2446], ["Bi", "12e", 0.2786, 0, 0], ["O", "24g", 0.1032, 0.1032, 0.3884], ["O", "24g", 0.1359, 0.1359, 0.6621]], "relaxed_in": "r²SCAN", "starting_structure": "a guess, made by putting other elements into another crystal's structure, and relaxing or resizing it with learned potentials"}, "values": {"mean_charges_e": {"La": 2.2, "Bi": 1.78, "O": -1.29}, "charges_of_unlike_sites_e": {"Bi1": 1.83, "Bi2": 1.75}, "mean_basin_volumes_Å3": {"La": 18.5, "Bi": 25.6, "O": 15.2}}, "ground_state": {"method": "r²SCAN", "program": "our DFT code", "energy_above_hull_meV_per_atom": 0, "magnetic_order": "none"}, "notes_on_the_results": {"notes": ["The remaining notes are on the crystal's structure and ground state.", "The ground state's band edges weren't searched for again with spin–orbit coupling, so its gap with that may be too wide.", "Without spin–orbit coupling, a wide gap in r²SCAN of an oxide of Bi is typically within about 10% of the measured edge of absorption."]}, "run_times": {"this_property": ["Our DFT code, r²SCAN single point with Bader charges (40 atoms, 4×4×4 k-mesh): 20 s on 16 vCPUs (AMD EPYC)."]}}